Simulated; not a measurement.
{"property": "local vibrational modes of a defect", "host": "α-quartz SiO₂", "formula": "SiO2", "defect": "Mg on a site of Si paired with S on a site of O", "symbol": "Mg_Si–S_O", "charge": "+2", "space_group_of_the_host": "P3_221", "series": ["Local modes of S on a site of O paired with another defect, in α-quartz SiO₂", "Local modes of Mg_Si–S_O in α-quartz SiO₂, by charge", "Local modes of Mg_Si–S_O(+2) across hosts"], "method": "Every value is calculated by DFT, and not measured, in the plane-wave PAW program VASP 6.6.1, and is in the meta-GGA r²SCAN unless it's under another method's name. The cell has 72 sites, on the lattice of r²SCAN in our DFT code, with one mean-value k-point, a cutoff of 500 eV and the PAW files Mg, O_GW_new, S_GW and Si. Its charge has a uniform background, and its forces no correction for that. Each run began with a rough one in PBEsol, from neutral atoms, whose mismatch in charge can set off a BRMIX warning there. The form and spin that it starts from were the lowest at this charge in HSE06, in a search of many sites, shapes and spins in our DFT code, on an earlier build, in which this charge is stable for some Fermi levels. That leaves out states whose carrier spreads into the host's bands. Such a search misses a lower form in about 4% of cases. r²SCAN relaxed that start, and moved the light atom (S#1) by ±0.02 Å along three axes. The other force constants began as the perfect supercell's in r²SCAN, with guessed springs for new bonds. Those that a local mode needs were then calculated, by further moves along it, until at least 95% of it lay along calculated moves. That analysis is by our own code. To compare methods, the screened hybrid HSE06 and the GGAs PBEsol and RPBE were each set to relax the defect in that cell, and to move it there along the highest of those modes, up to three (only the highest of a degenerate set), allowing for a small change in their shape. All keep that one lattice. Each method's own would change its values. There is no dispersion term, spin–orbit coupling, temperature or zero-point expansion of the lattice.", "lab_check": "For modes of heavier atoms, r²SCAN passed a check against 45 measured lines in semiconductors, with none in an oxide. It found no mode for one. Its harmonic values of the rest were 2.0% off on average and 9% at worst, and its changes between defects in one host were 8% off, with the right sign in 269 of the 270 that were over 3%. HSE06 was about 2% off, and PBEsol and RPBE 3 to 4% too low. Over both H and heavier atoms, 45 isotope shifts were 4.6% off. Most of the measured lines were read in abstracts, reviews and tables, and no mode in a gap of the host's bands was among them.", "known_error": "In 95 defects in oxides, nitrides and other crystals with wide gaps, a cell of about twice this size changed local modes by 0.5% on average and 2.6% at most, but for one that relaxed otherwise. A 2×2×2 k-mesh changed those of about 120 defects by 0.2% on average and 3% at most. Harder PAW files at 950 eV changed 115 defects' modes by 0.5% on average and 7% at most. Moving every atom changed three defects' by at most 0.2%. A mode near a band's edge can count as local in one cell and not in another, and one can be missed if it's weakly localised, above all in a gap, or if it lies mostly on a displaced neighbour. Under 1,000 cm⁻¹ HSE06's values, which come from its forces, are now and then rough. ", "definitions": "A local mode here lies outside the perfect crystal's phonon bands (over 1% above their top, or in a gap and 2.5% clear of them), and has at least 30% of its kinetic energy on the light atoms and their neighbours. The defect's other atoms may have modes of their own, which are given apart, and only where they were calculated and lie over 2% above the bands. The point group is that of the atoms within about 3 Å of the defect, to 0.05 Å. Modes that it makes degenerate are given as one, at their mean, since the cell's shape and its k-points can split them, and can lower the point group too. Wavenumbers are harmonic unless they're called anharmonic, and are for each element's commonest isotope. Whether a mode shows in infrared absorption or Raman scattering isn't calculated. A light atom's force constants and own wavenumbers are with every other atom held, along its three principal axes, and aren't lines of a spectrum. Its quartiles are those of the wavenumbers among which its kinetic energy along that axis is shared once all atoms move. Inside the host's bands these are rough, since they rest mostly on the perfect crystal's force constants, and are no sharp lines. A small v is a vacancy.", "structure_in_r²SCAN": {"shape": "One Mg lies between the sites, with 4 O at 1.89 to 2.16 Å. One S lies between the sites, with 2 O at 1.59 to 1.62 Å and 1 Si at 2.46 Å. A 4-fold site of Si is empty, 2.26 Å from the Mg and 1.29 Å from the S. A 2-fold site of O is empty, 3.73 Å from the Mg and 1.06 Å from the S. The two empty sites are 1.62 Å apart. Those two atoms are 3.52 Å apart.", "point_group": "C1", "atoms_Å": {"S#1": "0.000 0.000 0.000", "O#2": "0.019 -0.146 -1.587", "O#3": "1.133 1.140 0.213", "Si#4": "-2.144 0.816 0.896", "Mg#5": "1.114 2.777 -1.863"}, "largest_force_left_eV/Å": 0.008}, "electrons_in_r²SCAN": {"net_spin_μB": 0, "least_gap_within_one_spin_at_the_k_point_eV": 4.33, "energies_of_other_net_spins_above_it_unrelaxed_eV": {"2 μB": 3.67}}, "top_of_the_host's_phonon_bands_in_r²SCAN": "1226 cm⁻¹, from the force constants of a perfect cell of 144 sites. Those lack the long-range field of the longest longitudinal optical waves, which may lie higher, or in a gap. Without that field a gap among the optical bands can also close, and a mode in it then isn't listed.", "local_modes": [{"r²SCAN_wavenumber_cm⁻¹": 901, "degeneracy": 1, "lies": "in the gap between the host's phonon bands, from 861 to 1062 cm⁻¹, but so near them that the longest longitudinal optical waves, which the cell lacks, may reach it", "motion": "It mainly stretches O#2–S#1.", "shares_of_its_kinetic_energy": {"O#2": 0.54, "S#1": 0.17, "O#3": 0.14}, "moves_for_a_longest_of_1": {"S#1": "-0.15 -0.06 0.36", "O#2": "0.20 -0.31 -0.93", "O#3": "0.44 0.20 0.15", "Si#4": "0.05 -0.07 -0.02"}, "changes_of_bonds_with_those_moves": {"S#1–O#2": 1.31, "S#1–O#3": 0.57, "S#1–Si#4": -0.31}, "isotopes_in_r²SCAN": [{"change": "³⁴S in place of ³²S at S#1", "wavenumber_cm⁻¹": 897, "shift_cm⁻¹": -4.4}, {"change": "¹⁸O in place of ¹⁶O at O#2", "no_value": "It then mixes with other modes, or no longer counts as local."}], "by_method_cm⁻¹": {"r²SCAN": 901, "HSE06": 937, "PBEsol": 877, "RPBE": 846}, "methods'_range_as_%_of_their_mean": 10.2}], "light_atoms_in_r²SCAN": [{"atom": "S#1", "neighbours_Å": {"O#2": 1.594, "O#3": 1.621, "Si#4": 2.463}, "principal_axes": [{"axis": "0.14 0.00 -0.99", "force_constant_eV/Å²": 35.3, "own_wavenumber_cm⁻¹": 548, "quartiles_cm⁻¹": [190, 390, 790]}, {"axis": "0.76 0.64 0.11", "force_constant_eV/Å²": 30.3, "own_wavenumber_cm⁻¹": 508, "quartiles_cm⁻¹": [180, 350, 700]}, {"axis": "0.63 -0.77 0.09", "force_constant_eV/Å²": 13.4, "own_wavenumber_cm⁻¹": 338, "quartiles_cm⁻¹": [240, 310, 390]}]}], "bonds_by_method_Å": {"mean from S#1 to O#2 and O#3": {"r²SCAN": 1.608, "HSE06": 1.593, "PBEsol": 1.614, "RPBE": 1.633}}, "host_crystal": {"primitive_cell_Å": ["4.9192 0.0000 0.0000", "-2.4596 4.2602 0.0000", "0.0000 0.0000 5.4160"], "supercell_matrices": {"72 sites": [[-1, -2, -1], [1, 2, -1], [2, 0, -1]]}}, "run_times": ["r²SCAN relaxation, force constants and local modes, in VASP, in the small cell (72 atoms): 4,514 s on 16 vCPUs (AMD EPYC).", "HSE06 relaxation and displacements, in VASP, in the small cell (72 atoms): 3,497 s on 16 vCPUs (AMD EPYC).", "PBEsol relaxation and displacements, in VASP, in the small cell (72 atoms): 594 s on 16 vCPUs (Intel Xeon).", "RPBE relaxation and displacements, in VASP, in the small cell (72 atoms): 452 s on 16 vCPUs (AMD EPYC).", "r²SCAN single point at another spin, in VASP, in the small cell (72 atoms): 98 s on 16 vCPUs (Intel Xeon)."]}